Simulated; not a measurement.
{"reaction": "RuCp2 + HCl → RuCpCl + CpH", "what": "Protolysis in the gas: the Cl of HCl takes the place of Cp on Ru, and that leaves with its H.", "abbreviations": {"CpH": "cyclopentadiene, C5H6", "Cp": "cyclopentadienyl, C5H5"}, "about": "One reaction of two uncharged molecules in the gas. The first is a precursor for atomic layer or chemical vapour deposition, a fragment of one or the product of its earlier exchanges, and the other a co-reactant, etchant, by-product or radical that it may meet. Such reactions run where doses overlap, and are only analogues of those on a surface. The reaction was listed by rule, so the same pair may react faster in another way, and its molecules may never have been made. Each is taken as a monomer, though some, such as BH3 and many of Al's, dimerise. Formulas show which atoms are joined, and no multiple bonds.", "method": {"program": "PySCF 2.15.1, in Gaussian basis sets with density fitting. Elements beyond Kr have scalar-relativistic core potentials, and lighter ones no relativity.", "search": "The learned potential OrbMol-v2 searched each molecule's shapes, conformers and spins. It sought the path from random guesses with the bonds half made, and by drawing the free molecules together, and followed each saddle down on both sides. Isomers of one complex are taken to interconvert freely.", "structures": "The lowest few forms of each molecule and the lowest path's saddles were relaxed in ωB97X-D3(BJ), in def2-TZVP with def2-SVP on C and H. So were that path's intermediates, and the reactants' complex and the deepest one where the potential binds them by over 34 kJ/mol, in one whole spin. That functional also gave the harmonic vibrations (by finite differences), the dipoles, the Mayer bond orders and the Hirshfeld charges, whose free atoms are spherical, spin-restricted Hartree–Fock ones.", "energies": "Single points on those structures in def2-TZVPD, with no counterpoise correction. ωB97M-V is the main method, and each molecule has the spin that is lowest in it. Open shells are unrestricted, and so is a singlet saddle, pair's complex or molecule with a partly filled d shell, where ωB97X-D3(BJ) finds that lower. Those states were tested for stability only in that functional, from which the others start. The d⁰ molecules of Cr, Ru and Os were tested too, unless a doubt says otherwise, but are taken as open shells only where all four functionals prefer that by 8 kJ/mol or more, since exact exchange favours it. Other singlet molecules are restricted and untested. r²SCAN has no exact exchange, and usually puts barriers too low. Spin–orbit coupling is left out, but for the levels of free O, OH and halogen atoms, which are from separate first-order PBE0 runs in our DFT code.", "thermal_terms": "Ideal gases at 1 bar, of rigid rotors with unscaled harmonic vibrations, each in one conformer. The entropy of modes under about 100 cm⁻¹ is damped by Grimme's formula. All the methods share these terms.", "rates": "Transition-state theory from the free reactants over each saddle, with Eckart's tunnelling. That is in series with their meeting, as hard spheres 5 Å across, and with the products' parting, by detailed balance with such a meeting (or for a single product, with its falling apart at kT/h). They're forward rates, in the limit of high pressure, with any complex in a steady state. An error of 10 kJ/mol changes one eightfold at 300 °C. The shared entropies' error can be tenfold too, and isn't in the spread."}, "known_errors": ["Against measurements on small molecules, ωB97M-V missed three of our five marks. Its reaction enthalpies are off by 7 kJ/mol on average (8%) in 27 cases with no transition metal, which passed, and by 20 (24%) in 14 with one, which missed. Its 16 rates of abstraction are off threefold on average, which passed. Its 12 other rates are off twentyfold, and their changes between like cases by 106%, which missed. The worst are its only two of transition metals: Ti(NMe2)4 with NH3 is ten million times too slow, for no known reason, and Fe(CO)4 with H2, which changes spin, 20,000 times too fast. Its 20 activation energies are off by 7 kJ/mol (42%), which missed. In that order CCSD(T), which lacks that Ti case, is off by 6%, 16%, elevenfold, eightfold and 21%. Four more cases have no calculated rate. Nearly all the rates are of silanes and germanes, and none is of Mo, W, Ru, Rh or Ir, nor of an exchange between centres, a silylation, an addition to an oxo or a transfer of O.", "In 47 random cases with a rate, most of them small, a separate search from other random starts gave one over ten times higher in 1 (2%), by 300,000 times, and over ten times lower in 2.", "DFT refines only the potential's lowest saddle for a stage, unless that fails. "], "molecules": {"RuCp2": {"spin": "singlet", "reacting_bonds": ["Ru–C 2.17 Å, order 0.49; summed over that group's 5 donor atoms, 2.44"], "charges_e": ["Ru +0.30"], "dipole_D": 0.0, "symmetry_number": 10}, "HCl": {"spin": "singlet", "reacting_bonds": ["H–Cl 1.28 Å, order 0.99"], "dipole_D": 1.26, "symmetry_number": 1}, "RuCpCl": {"spin": "singlet", "reacting_bonds": ["Ru–Cl 2.25 Å, order 0.89"], "charges_e": ["Ru +0.32"], "dipole_D": 4.54, "symmetry_number": 1}, "CpH": {"spin": "singlet", "reacting_bonds": ["H–C 1.11 Å, order 0.92"], "dipole_D": 0.49, "symmetry_number": 2}}, "reaction_enthalpy_at_298_K_kJ_mol": {"ωB97M-V": 196.3, "PW6B95-D3(BJ)": 195.8, "PBE0-D3(BJ)": 194.3, "r²SCAN-D4": 186.0, "range": "10.3 kJ/mol, 5% of their mean size", "signs": "agree"}, "of_which_zero_point_kJ_mol": 5.4, "reaction_entropy_at_298_K_J_mol_K": 86.1, "ωB97M-V_reaction_free_energy_at_1_bar_kJ_mol": {"100 °C": 164.4, "200 °C": 156.4, "300 °C": 148.7, "400 °C": 141.1}, "paths": [{"whole_spin": "singlet", "tries": 208, "path": "The lowest found. A lower one may exist.", "stages": [{"saddle_between": "the reactants' complex and the products' complex, by descents on the potential, whose saddle is like this one", "imaginary_mode_cm-1": "409i", "enthalpy_over_the_free_reactants_at_298_K_kJ_mol": {"ωB97M-V": 156.3, "PW6B95-D3(BJ)": 147.2, "PBE0-D3(BJ)": 143.4, "r²SCAN-D4": 128.7, "range": "27.6 kJ/mol, 19% of their mean size", "signs": "agree"}, "of_which_zero_point_kJ_mol": 6.8, "entropy_at_298_K_J_mol_K": -123.1, "parting": ["Ru–C 2.19 Å, order 0.47; summed over that group's 5 donor atoms, 2.13", "H–Cl 2.02 Å, order 0.20"], "forming": ["Ru–Cl 3.23 Å, order 0.23", "H–C 1.16 Å, order 0.73"], "charge_on_the_first_reactants_atoms_e": 0.52, "structure_Å": "Ru 0.00 0.00 0.00; C -1.36 -0.82 -1.50; H -1.45 -1.90 -1.66; C -2.12 -0.05 -0.55; H -2.87 -0.45 0.13; C -1.68 1.28 -0.62; H -2.06 2.10 -0.01; C -0.70 1.45 -1.73; H -0.93 2.19 -2.52; C -0.46 0.03 -2.15; H 0.25 -0.26 -2.92; C 0.07 -0.39 2.14; H -0.71 -0.07 2.83; C 1.23 0.34 1.78; H 1.50 1.34 2.10; C 1.97 -0.44 0.82; H 2.88 -0.11 0.33; C 1.28 -1.66 0.60; H 1.58 -2.45 -0.08; C 0.06 -1.61 1.38; H -0.69 -2.39 1.43; Cl 2.01 2.49 -0.44; H 0.29 1.88 -1.30"}], "lowest_complexes_found": [{"what": "the products' complex", "enthalpy_over_the_free_reactants_at_298_K_kJ_mol": {"ωB97M-V": 55.8, "PW6B95-D3(BJ)": 53.8, "PBE0-D3(BJ)": 45.9, "r²SCAN-D4": 31.5, "range": "24.3 kJ/mol, 52% of their mean size", "signs": "agree"}, "entropy_at_298_K_J_mol_K": -125.4, "parting": ["Ru–C 2.13 Å, order 0.55; summed over that group's 5 donor atoms, 2.40", "H–Cl 2.45 Å, order 0.00"], "forming": ["Ru–Cl 2.41 Å, order 0.75", "H–C 1.09 Å, order 0.94"], "charge_on_the_first_reactants_atoms_e": 0.31}]}], "rates": {"°C": [100, 200, 300, 400], "log10_rate_constant_cm3_per_molecule_and_s": {"ωB97M-V": [-34.8, -30.0, -26.9, -24.7], "PW6B95-D3(BJ)": [-33.5, -29.0, -26.1, -24.0], "PBE0-D3(BJ)": [-33.0, -28.6, -25.7, -23.7], "r²SCAN-D4": [-31.3, -27.0, -24.4, -22.6], "range": [3.5, 3.0, 2.5, 2.1]}, "ωB97M-V_log10_chance_per_collision": [-25.4, -20.7, -17.6, -15.4], "ωB97M-V_limited_at_300_°C_by": "a saddle", "ωB97M-V_tunnelling_factor_at_the_highest_saddle": [1.0, 1.0, 1.0, 1.0]}, "run_times": ["search over shapes, conformers and spins, with the learned potential OrbMol-v2, 4 runs (2 to 21 atoms): 10 to 160 s each on 4 vCPUs (AMD EPYC).", "ωB97X-D3(BJ) relaxations and vibrations, and single points in four functionals, in PySCF, 2 runs (12 to 21 atoms): 1,291 to 1,878 s each on 8 vCPUs (AMD EPYC).", "ωB97X-D3(BJ) relaxations and vibrations, and single points in four functionals, in PySCF, 2 runs (2 to 11 atoms): 8 to 154 s each on 4 vCPUs (AMD EPYC).", "search for a reaction's path, with the learned potential OrbMol-v2, 2 runs (23 atoms): 1,474 to 1,653 s each on 16 vCPUs (AMD EPYC).", "ωB97X-D3(BJ) saddle search and vibrations, and single points in four functionals, in PySCF (23 atoms): 2,106 s on 8 vCPUs (AMD EPYC).", "ωB97X-D3(BJ) relaxation of a complex, its vibrations, and single points in four functionals, in PySCF (23 atoms): 3,224 s on 8 vCPUs (AMD EPYC)."]}